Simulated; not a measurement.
{"formula": "CaCuIn3", "space_group": "I4mm", "property": "Bader charges", "method": {"name": "r²SCAN, with Bader's analysis of the density", "program": "our DFT code", "known_error": "In our tests on over 100 crystals, our DFT code's and VASP's mean charges of an element differed by 0.01 e in the median, and by about 0.3 e at most, in perchlorates, where our DFT code's match a calculation with all the electrons."}, "notes": ["Sites are numbered by element in the order of the structure's list, and are given only where an element's atoms differ by 0.05 e or more.", "A Bader charge is not an oxidation state: in a salt it's usually smaller, and in an alloy it also counts how the atoms share the space.", "Our own script averages the atoms' charges, and gives any maximum of the density on a bond between two like atoms of a non-metal or metalloid to those atoms.", "Electrons between the atoms, as in an electride, count as an atom's unless the density has a maximum there."], "values": {"mean_charges_e": {"Ca": 1.41, "Cu": -0.6, "In": -0.27}, "charges_of_unlike_sites_e": {"In1": -0.55, "In2": -0.13}, "mean_basin_volumes_Å3": {"Ca": 15.9, "Cu": 20.1, "In": 27.4}}, "structure": {"cell": {"a": 4.423, "c": 12.102}, "sites": [["Ca", "2a", 0, 0, 0], ["Cu", "2a", 0, 0, 0.397], ["In", "2a", 0, 0, 0.606], ["In", "4b", 0, 0.5, 0.2742]], "relaxed_in": "r²SCAN", "starting_structure": "a guess, made by putting other elements into a structure that a learned potential had relaxed, and scaling its cell"}, "ground_state": {"method": "r²SCAN", "program": "our DFT code", "energy_above_hull_meV_per_atom": 45, "magnetic_order": "none"}, "repeats": [{"of": "Bader's analysis", "report": ["The program critic2 divided VASP's r²SCAN density of our DFT code's structure among the atoms by Bader's method.", "Bader charges, in e, as each element's mean: Ca +1.40, Cu −0.60 and In −0.27.", "Where an element's atoms differ, their charges by site are: In1 −0.54 and In2 −0.13."]}], "run_times": {"this_property": ["Our DFT code, r²SCAN single point with Bader charges (5 atoms, 864 k-points): 39 s on 4 vCPUs (Intel Xeon)."]}}